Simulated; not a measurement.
{"material": "F-43m BAs(110) on Fd-3m ZnAl₂O₄(110)", "family": "junctions of semiconductors and insulators", "design": {"substrate": "ZnAl2O4", "film": "BAs", "fit": 1}, "method": "One abrupt interface between two stoichiometric slabs in vacuum, at 0 K, with the film strained to the substrate. Indices are on the axes of each space group's standard setting. Each crystal was relaxed beforehand in r²SCAN+rVV10 in VASP. The learned potential PET-MAD ranked its faces and endings, and with D3 chose the arrangement, and but for magnetic metals and some other magnets set the film's thinning and inner displacements and each slab's far face, which DFT holds as they are. r²SCAN+rVV10 in our DFT code (PAW, 480 eV, dipole correction) relaxed up to 6 Å on each side of the interface, and the same atoms of each slab alone, for up to three pairs of endings. The values are those of the pair with the highest work of separation less the cost of its two cuts, which is the potential's less what the bare slabs gain in DFT. Band edges are those of the unstrained bulk crystals in HSE06, plus any spin–orbit shift from r²SCAN in VASP, lined up by the atoms' potentials in each slab's middle, and followed to the interface along any field there.", "check_against_measurements": {"summary": "The valence offsets were compared with published measurements on 103 pairs, whatever face was measured, and the conduction offsets on 40, many of them derived from measured gaps. They were 0.91 and 0.93 eV off (root mean square). Half of the valence offsets were within 0.38 eV, but 19 missed by over 1 eV, and the worst by 3.9 eV. Sorted afterwards, those with a face that is said to be made neutral by a partly filled plane, or with a warning of a field, did no better than predicting no change, and those with a gap of over 6 eV were about 1.2 eV off. The work and the dipole are unchecked. About a fifth of the library was added after this comparison: most of its magnets, ordered alloys and semimetals, every crystal of over 24 atoms, and those with Pr, Nd or a noble gas.", "properties": {"valence offset": {"bar": "missed, with a mean error in a change of 0.92 eV, against a bar of 0.35 and 1.76 for predicting no change", "least_change_taken_as_resolved": "0.95 eV"}, "conduction offset": {"bar": "missed, with a mean error in a change of 0.70 eV, against a bar of 0.35 and 1.42 for predicting no change", "least_change_taken_as_resolved": "0.95 eV"}}}, "known_limit": "Our DFT code often warns that a k-mesh, which is shifted off Γ, lacks the crystal's symmetry. For 107 bulk crystals with that warning, the HSE06 gaps were within 0.1 eV of VASP's. Its effect on the slabs is untested.", "warnings": ["Nothing tests how far the two crystals would react in time, or whether this interface could be grown. Other faces, endings or oxygen contents can give very different values."], "caution": "Some of these results are doubtful; see the notes after them.", "substrate": {"formula": "ZnAl2O4", "space_group": "Fd-3m", "lattice_lengths_A": [8.061, 8.061, 8.061], "face": "(110)", "cells_in_the_ending": 1, "outer_planes_before_relaxing": "AlO, O at 0.3 Å, Zn₂Al₂O₄ at 1.6 Å, Al₂O₂ at 2.9 Å (the cut goes through a plane of Al₂O₂, and leaves it partly filled, with AlO)", "on_the_relaxed_bare_face": "each element's outermost atom lies at a depth of 0.0 Å for O, 0.5 Å for Al and 1.3 Å for Zn", "hse06_gap_eV": 6.04, "r2scan_rvv10_gap_without_spin_orbit_coupling_eV": 4.76, "spin_orbit_coupling_included": true, "bare_ionisation_energy_eV": 8.56, "bare_electron_affinity_eV": 2.53}, "film": {"formula": "BAs", "space_group": "F-43m", "lattice_lengths_A": [4.78, 4.78, 4.78], "face": "(110)", "cells_in_the_ending": 1, "outer_planes_before_relaxing": "BAs, BAs at 1.7 Å", "on_the_relaxed_bare_face": "each element's outermost atom lies at a depth of 0.0 Å for As and 0.6 Å for B", "note": "The lattice lengths are the unstrained crystal's, and the bare levels the strained film's.", "hse06_gap_eV": 1.75, "r2scan_rvv10_gap_without_spin_orbit_coupling_eV": 1.34, "spin_orbit_coupling_included": true, "bare_ionisation_energy_eV": 5.27, "bare_electron_affinity_eV": 3.51}, "fit": "3 cells of BAs(110) on 1 of ZnAl₂O₄(110), with [1-1-2] along [1-10], in 45.9 Å² and 182 atoms; the film is strained by −2.6% and −2.6% in the plane and +1.0% along its normal", "values": {"valence_offset_eV": 3.69, "conduction_offset_eV": -0.59, "work_of_separation_J_per_m2": 1.67, "shortest_distance_across_A": 1.44, "interface_dipole_eV": 0.4, "alignment": "straddling (type I), with the lower conduction edge in BAs and the higher valence edge in BAs"}, "standard_errors": {}, "definitions": {"valence_offset_eV": "The film's valence edge less the substrate's.", "conduction_offset_eV": "The film's conduction edge less the substrate's.", "work_of_separation_J_per_m2": "The energy to part the interface into two relaxed slabs, with the film still strained.", "shortest_distance_across_A": "The shortest distance between an atom of the substrate and one of the film.", "interface_dipole_eV": "How far joining raises the film's levels against the substrate's, from where a common vacuum level puts them."}, "search": ["the learned potential PET-MAD, with D3's dispersion, relaxed 32 placings, and has a work of separation of 1.69 J/m² for this one", "ZnAl₂O₄ ends, before relaxing and in one cell of its face, in AlO, O at 0.3 Å, Zn₂Al₂O₄ at 1.6 Å, Al₂O₂ at 2.9 Å (the cut goes through a plane of Al₂O₂, and leaves it partly filled, with AlO)", "BAs ends, before relaxing and in one cell of its face, in BAs, BAs at 1.7 Å"], "other_endings": [], "bonding": "shortest distance across 1.44 Å (B–O, the film's atom first); contacts within 1.17 times their covalent radii and 0.7 Å of both atoms' shortest: B–O 4.4 per nm² at 1.44–1.53 Å, As–Al 2.2 per nm² at 2.44 Å, As–Zn 2.2 per nm² at 2.63 Å", "structure": {"cell_A": [[5.7, 0.0, 0.0], [0.0, 8.061, 0.0], [0.0, 0.0, 57.6]], "symbols": "O Al O Zn Zn Al Al O O O O O O Al Al O O Zn Zn Al Al O O O O O O Al Al O O Zn Zn Al Al O O O O O O Al Al O O Zn Zn Al Al O O O O O O Al Al O O Zn Zn Al Al O O O O O O Al Al O O Zn Zn Al Al O O O O O O Al Al O O Zn Zn Al Al O O O O O Al O B As B As B As B As B As B As B As B As B As B As B As B As B As B As B As B As B As B As B As B As B As B As B As B As B As B As B As B As B As B As B As B As B As B As B As B As B As B As B As B As B As B As", "substrate_atoms": 98, "positions_from_the_learned_potential_A": [[2.87, 4.61, 6.83], [2.85, 3.01, 7.36], [2.85, 1.2, 7.31], [2.85, 5.99, 8.14], [5.7, 3.91, 8.72], [1.57, 0.88, 8.65], [4.13, 0.88, 8.66], [4.17, 2.83, 8.59], [4.33, 7.19, 8.59], [1.53, 2.83, 8.59], [1.37, 7.19, 8.58], [2.85, 1.16, 9.93], [0.0, 0.92, 9.64], [0.0, 7.0, 9.79], [2.85, 3.04, 10.05], [2.85, 4.9, 10.09], [0.0, 5.15, 10.09], [5.7, 1.97, 11.36], [2.85, 7.97, 11.44], [4.26, 5.07, 11.37], [1.44, 5.07, 11.37], [1.24, 6.94, 11.37], [1.56, 3.13, 11.4], [4.46, 6.94, 11.37], [4.14, 3.14, 11.4], [0.0, 5.15, 12.64], [2.85, 4.92, 12.64], [2.85, 3.02, 12.8], [0.0, 7.05, 12.8], [0.0, 0.89, 12.96], [2.85, 1.12, 12.96], [2.85, 6.05, 14.22], [0.0, 4.03, 14.22], [1.42, 1.01, 14.22], [4.28, 1.01, 14.22], [4.11, 2.91, 14.22], [4.44, 7.17, 14.22], [1.59, 2.91, 14.22], [1.26, 7.17, 14.22], [2.85, 1.12, 15.49], [0.0, 0.89, 15.49], [0.0, 7.05, 15.65], [2.85, 3.02, 15.65], [2.85, 4.92, 15.81], [0.0, 5.15, 15.81], [0.0, 2.02, 17.07], [2.85, 0.0, 17.07], [4.28, 5.04, 17.07], [1.42, 5.04, 17.07], [1.26, 6.94, 17.07], [1.59, 3.14, 17.07], [4.44, 6.94, 17.07], [4.11, 3.14, 17.07], [0.0, 5.15, 18.34], [2.85, 4.92, 18.34], [2.85, 3.02, 18.5], [0.0, 7.05, 18.5], [0.0, 0.89, 18.66], [2.85, 1.12, 18.66], [2.85, 6.05, 19.92], [0.0, 4.03, 19.92], [1.42, 1.01, 19.92], [4.28, 1.01, 19.92], [4.11, 2.91, 19.92], [4.44, 7.17, 19.92], [1.59, 2.91, 19.92], [1.26, 7.17, 19.92], [2.85, 1.12, 21.19], [0.0, 0.89, 21.19], [0.0, 7.05, 21.35], [2.85, 3.02, 21.35], [2.85, 4.92, 21.51], [0.0, 5.15, 21.51], [0.01, 2.02, 22.74], [2.84, 7.98, 22.7], [4.28, 5.05, 22.77], [1.42, 5.05, 22.78], [1.24, 6.93, 22.77], [1.59, 3.14, 22.73], [4.44, 6.92, 22.78], [4.14, 3.15, 22.75], [5.68, 5.12, 24.09], [2.84, 4.91, 24.1], [2.88, 3.01, 24.09], [5.63, 7.01, 24.29], [5.63, 0.96, 24.41], [2.93, 1.11, 24.26], [2.78, 6.14, 25.71], [0.01, 3.96, 25.63], [1.48, 0.94, 25.34], [4.23, 0.95, 25.61], [4.07, 2.89, 25.62], [4.34, 7.22, 25.59], [1.56, 2.78, 25.35], [1.3, 7.27, 25.44], [2.7, 1.2, 26.95], [2.61, 3.08, 26.81], [1.07, 3.93, 27.36], [2.95, 3.17, 50.21], [1.18, 3.93, 50.77], [4.14, 6.02, 48.88], [4.13, 4.0, 48.85], [3.19, 3.33, 47.13], [1.28, 3.99, 47.16], [0.34, 3.34, 45.45], [4.13, 4.0, 45.45], [3.19, 3.34, 43.74], [1.28, 4.0, 43.74], [0.34, 3.34, 42.04], [4.13, 4.0, 42.04], [3.19, 3.34, 40.33], [1.28, 4.0, 40.33], [4.14, 6.03, 38.62], [4.13, 4.0, 38.62], [3.19, 3.34, 36.92], [1.28, 4.0, 36.92], [0.34, 3.34, 35.21], [4.13, 4.0, 35.21], [3.19, 3.34, 33.5], [1.28, 4.0, 33.5], [0.33, 3.33, 31.84], [4.13, 4.0, 31.84], [3.17, 3.31, 30.18], [1.26, 3.97, 30.17], [0.36, 3.32, 28.45], [4.11, 3.99, 28.49], [4.85, 0.48, 50.21], [3.08, 1.24, 50.77], [0.34, 3.33, 48.88], [0.33, 1.31, 48.85], [5.09, 0.65, 47.13], [3.18, 1.3, 47.16], [2.24, 0.65, 45.45], [0.33, 1.31, 45.45], [5.09, 0.65, 43.74], [3.18, 1.31, 43.74], [2.24, 0.65, 42.04], [0.33, 1.31, 42.04], [5.09, 0.65, 40.33], [3.18, 1.31, 40.33], [0.34, 3.34, 38.62], [0.33, 1.31, 38.62], [5.09, 0.65, 36.92], [3.18, 1.31, 36.92], [2.24, 0.65, 35.21], [0.33, 1.31, 35.21], [5.09, 0.65, 33.5], [3.18, 1.31, 33.5], [2.23, 0.65, 31.77], [0.32, 1.31, 31.78], [5.07, 0.68, 30.04], [3.14, 1.29, 30.04], [2.16, 0.65, 28.26], [0.18, 1.26, 28.24], [1.05, 5.85, 50.21], [4.98, 6.62, 50.77], [2.24, 0.65, 48.88], [2.23, 6.68, 48.85], [1.29, 6.02, 47.13], [5.08, 6.68, 47.16], [4.14, 6.03, 45.45], [2.23, 6.69, 45.45], [1.29, 6.03, 43.74], [5.08, 6.69, 43.74], [4.14, 6.03, 42.04], [2.23, 6.69, 42.04], [1.29, 6.03, 40.33], [5.08, 6.69, 40.33], [2.24, 0.65, 38.62], [2.23, 6.69, 38.62], [1.29, 6.03, 36.92], [5.08, 6.69, 36.92], [4.14, 6.03, 35.21], [2.23, 6.69, 35.21], [1.29, 6.03, 33.5], [5.08, 6.69, 33.5], [4.16, 6.03, 31.82], [2.24, 6.68, 31.79], [1.32, 5.99, 30.06], [5.14, 6.73, 30.12], [3.94, 5.93, 28.78], [2.21, 6.64, 28.25]], "relaxed_positions_A": [[2.87, 4.61, 6.83], [2.85, 3.01, 7.36], [2.85, 1.2, 7.31], [2.85, 5.99, 8.14], [5.7, 3.91, 8.72], [1.57, 0.88, 8.65], [4.13, 0.88, 8.66], [4.17, 2.83, 8.59], [4.33, 7.19, 8.59], [1.53, 2.83, 8.59], [1.37, 7.19, 8.58], [2.85, 1.16, 9.93], [0.0, 0.92, 9.64], [0.0, 7.0, 9.79], [2.85, 3.04, 10.05], [2.85, 4.9, 10.09], [0.0, 5.15, 10.09], [5.7, 1.97, 11.36], [2.85, 7.97, 11.44], [4.26, 5.07, 11.37], [1.44, 5.07, 11.37], [1.24, 6.94, 11.37], [1.56, 3.13, 11.4], [4.46, 6.94, 11.37], [4.14, 3.14, 11.4], [0.0, 5.15, 12.64], [2.85, 4.92, 12.64], [2.85, 3.02, 12.8], [0.0, 7.05, 12.8], [0.0, 0.89, 12.96], [2.85, 1.12, 12.96], [2.85, 6.05, 14.22], [0.0, 4.03, 14.22], [1.42, 1.01, 14.22], [4.28, 1.01, 14.22], [4.11, 2.91, 14.22], [4.44, 7.17, 14.22], [1.59, 2.91, 14.22], [1.26, 7.17, 14.22], [2.85, 1.12, 15.49], [0.0, 0.89, 15.49], [0.0, 7.05, 15.65], [2.85, 3.02, 15.65], [2.85, 4.92, 15.81], [0.0, 5.15, 15.81], [0.0, 2.02, 17.07], [2.85, 0.0, 17.07], [4.28, 5.04, 17.07], [1.42, 5.04, 17.07], [1.26, 6.94, 17.07], [1.59, 3.14, 17.07], [4.44, 6.94, 17.07], [4.11, 3.14, 17.07], [0.0, 5.15, 18.34], [2.85, 4.92, 18.34], [2.85, 3.02, 18.5], [0.0, 7.05, 18.5], [0.0, 0.89, 18.66], [2.85, 1.12, 18.66], [2.85, 6.05, 19.92], [0.0, 4.03, 19.92], [1.42, 1.01, 19.92], [4.28, 1.01, 19.92], [4.11, 2.91, 19.92], [4.44, 7.17, 19.92], [1.59, 2.91, 19.92], [1.26, 7.17, 19.92], [2.85, 1.12, 21.19], [0.0, 0.89, 21.19], [0.0, 7.05, 21.35], [2.85, 3.02, 21.35], [2.85, 4.92, 21.51], [0.0, 5.15, 21.51], [0.01, 2.02, 22.76], [2.84, 7.99, 22.73], [4.27, 5.05, 22.78], [1.42, 5.05, 22.79], [1.24, 6.93, 22.76], [1.59, 3.14, 22.73], [4.44, 6.92, 22.78], [4.13, 3.15, 22.75], [5.68, 5.12, 24.09], [2.84, 4.92, 24.09], [2.88, 3.01, 24.1], [5.63, 7.02, 24.3], [5.63, 0.95, 24.41], [2.93, 1.12, 24.28], [2.78, 6.14, 25.71], [0.01, 3.98, 25.66], [1.48, 0.95, 25.37], [4.23, 0.95, 25.63], [4.06, 2.9, 25.62], [4.34, 7.22, 25.59], [1.55, 2.79, 25.35], [1.3, 7.27, 25.43], [2.72, 1.21, 26.96], [2.61, 3.09, 26.83], [1.07, 3.95, 27.38], [2.96, 3.16, 50.25], [1.19, 3.92, 50.81], [4.15, 6.01, 48.92], [4.14, 3.99, 48.89], [3.2, 3.32, 47.17], [1.29, 3.98, 47.2], [0.35, 3.33, 45.49], [4.14, 3.99, 45.49], [3.2, 3.33, 43.78], [1.29, 3.99, 43.78], [0.35, 3.33, 42.08], [4.14, 3.99, 42.07], [3.2, 3.33, 40.37], [1.29, 3.99, 40.37], [4.15, 6.02, 38.66], [4.14, 3.99, 38.66], [3.2, 3.33, 36.96], [1.29, 3.99, 36.96], [0.35, 3.33, 35.25], [4.14, 3.99, 35.25], [3.2, 3.33, 33.54], [1.29, 3.99, 33.54], [0.34, 3.32, 31.87], [4.14, 3.99, 31.87], [3.17, 3.3, 30.22], [1.27, 3.97, 30.19], [0.36, 3.32, 28.46], [4.11, 3.99, 28.52], [4.86, 0.47, 50.25], [3.09, 1.23, 50.81], [0.35, 3.32, 48.92], [0.34, 1.3, 48.89], [5.1, 0.64, 47.17], [3.19, 1.29, 47.2], [2.25, 0.64, 45.49], [0.34, 1.3, 45.49], [5.1, 0.64, 43.78], [3.19, 1.3, 43.78], [2.25, 0.64, 42.08], [0.34, 1.3, 42.07], [5.1, 0.64, 40.37], [3.19, 1.3, 40.37], [0.35, 3.33, 38.66], [0.34, 1.3, 38.66], [5.1, 0.64, 36.96], [3.19, 1.3, 36.96], [2.25, 0.64, 35.25], [0.34, 1.3, 35.25], [5.1, 0.64, 33.54], [3.19, 1.3, 33.54], [2.24, 0.64, 31.81], [0.32, 1.3, 31.81], [5.08, 0.67, 30.07], [3.14, 1.28, 30.07], [2.18, 0.64, 28.27], [0.19, 1.25, 28.25], [1.06, 5.84, 50.25], [4.99, 6.61, 50.81], [2.25, 0.64, 48.92], [2.24, 6.67, 48.89], [1.3, 6.01, 47.17], [5.09, 6.67, 47.2], [4.15, 6.02, 45.49], [2.24, 6.68, 45.49], [1.3, 6.02, 43.78], [5.09, 6.68, 43.78], [4.15, 6.02, 42.08], [2.24, 6.68, 42.07], [1.3, 6.02, 40.37], [5.09, 6.68, 40.37], [2.25, 0.64, 38.66], [2.24, 6.68, 38.66], [1.3, 6.02, 36.96], [5.09, 6.68, 36.96], [4.15, 6.02, 35.25], [2.24, 6.68, 35.25], [1.3, 6.02, 33.54], [5.09, 6.68, 33.54], [4.16, 6.01, 31.86], [2.25, 6.68, 31.82], [1.33, 5.99, 30.1], [5.14, 6.72, 30.16], [3.95, 5.92, 28.82], [2.22, 6.64, 28.24]], "largest_force_eV_per_A": 0.048}, "notes_on_the_results": {"warnings": ["ZnAl₂O₄'s bare levels, and so the dipole, are those of its partly filled plane, and may be far from a real surface's. So may the line-up, where the crystals hardly bond.", "The joined cell has rearranged, moving an atom of O in ZnAl₂O₄ by 2.0 Å, and another search could end elsewhere."]}, "run_times": ["structure search with the learned potential PET-MAD and D3 (182 atoms): 691 s on 16 vCPUs (AMD EPYC).", "r²SCAN+rVV10 potentials and edges of a bulk crystal in our DFT code, 2 runs (2 to 14 atoms): 4 to 7 s each on 16 vCPUs (AMD EPYC).", "HSE06 band edges of a bulk crystal in our DFT code, 2 runs (2 to 14 atoms): 8 to 9 s each on 16 vCPUs (AMD EPYC, Intel Xeon).", "r²SCAN+rVV10 relaxation of a slab in our DFT code, 3 runs (84 to 182 atoms): 89 to 511 s each on 16 vCPUs (Intel Xeon).", "r²SCAN+rVV10 single point of a slab in our DFT code, 3 runs (84 to 182 atoms): 50 to 419 s each on 16 vCPUs (AMD EPYC, Intel Xeon)."]}